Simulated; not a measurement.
{"formula": "Cr4P3", "space_group": "C2/m", "property": "orbital make-up of the electronic states", "method": {"name": "r²SCAN, with Löwdin's projections of the states", "program": "our DFT code", "known_error": "In our tests on 61 crystals, our DFT code and VASP agreed within 0.05 eV on a centre and 1 point on a share nine times in ten, but another choice of orbitals often changes a share by 10 to 60% of itself, and typically moves a centre by 0.1 eV, or by 0.3 for an early metal's d and 0.7 for a metal's p."}, "notes": ["Our DFT code projects the states on free atoms' orbitals, made orthogonal by Löwdin's method, and our own script averages over energy, so counts and shares are approximate.", "A shell's centre is the mean energy of the middle 80% of its filled states, over all its element's atoms, and its marks are the means around their 10% and 90% points. Its count includes its share of the bonds, so a formally empty shell has one too.", "Energies are from the Fermi level, and states are counted down to −17 eV. A shell may have gaps between its marks, so its centre is a mean and needn't be a level. Weight in a distant band can pull a mark far out, and the centre too.", "Densities of states are of both spins, and are converged to about 5%, except beside narrow peaks and in dips. Those at the Fermi level are averaged over about 0.1 eV, so beside a steep edge they take in its tail.", "The rest of the states lies in shells that aren't named, such as most elements' outer s, or in no orbital, as between the atoms. Most metals' empty p shells aren't projected on, so their neighbours' counts and shares take in part of that weight.", "The remaining notes are on the crystal's structure and ground state.", "r²SCAN can give a metal moments that are too large, or that the real one lacks, and can choose the wrong order.", "r²SCAN's large moments on Cr made several metals' volumes over 5% too large in our tests."], "caution": "The crystal's structure or ground state is in some doubt; see the notes after the results.", "structure": {"cell": {"a": 12.758, "b": 3.486, "c": 8.844, "beta": 100.48}, "sites": [["Cr", "2a", 0, 0, 0], ["Cr", "2c", 0, 0, 0.5], ["Cr", "4i", 0.2215, 0, 0.1677], ["Cr", "4i", 0.3462, 0, 0.5622], ["Cr", "4i", 0.4339, 0, 0.2716], ["P", "4i", 0.064, 0, 0.2731], ["P", "4i", 0.1777, 0, 0.6453], ["P", "4i", 0.3621, 0, 0.0064]], "relaxed_in": "r²SCAN", "starting_structure": "a guess, made by putting other elements into another crystal's structure, and relaxing or resizing it with learned potentials"}, "values": {"filled_shells": {"Cr 3d": {"electrons_per_atom": 5.1, "centre_eV": -2.54, "lower_mark_eV": -5.7, "upper_mark_eV": -0.7}, "P 3p": {"electrons_per_atom": 3.8, "centre_eV": -4.37, "lower_mark_eV": -6.5, "upper_mark_eV": -1.9}}, "states_at_the_fermi_level_per_eV_per_atom": 0.44, "mean_states_per_eV_per_atom_in_ranges_from_the_fermi_level": {"−1.5 to 0 eV": 0.64, "−0.3 to 0 eV": 0.32, "0 to 0.3 eV": 0.53, "0 to 1.5 eV": 0.64}, "shares_at_the_fermi_level_percent": {"Cr 3d": 80, "P 3p": 12, "the rest": 8}, "states_at_the_fermi_level_per_eV_per_atom_of_its_element": {"Cr 3d": 0.62, "P 3p": 0.12}}, "ground_state": {"method": "r²SCAN", "program": "our DFT code", "energy_above_hull_meV_per_atom": 0, "magnetic_order": "antiferromagnetic"}, "notes_on_the_results": {"notes": ["Within 1.5 eV of the Fermi level the density of states, per eV and atom and averaged over about 0.1 eV, is highest (1.08) at the lower end of that range. Within 1.5 eV of the Fermi level it is lowest (0.27) at −0.25 eV.", "The remaining notes are on the crystal's structure and ground state.", "Learned potentials relaxed some other structures of this formula and put them higher, and DFT didn't calculate them, so one may still be lower."]}, "run_times": {"this_property": ["Our DFT code, r²SCAN single point with density of states (28 atoms, 120 k-points, 912-point k-mesh for the density of states, spin-polarised): 8.6 min on 16 vCPUs (AMD EPYC)."]}}